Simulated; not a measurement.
{"material": "Fddd Sc₂Te₃(001) on Fm-3m Cs₂PtCl₆(110)", "family": "junctions of semiconductors and insulators", "design": {"substrate": "Cs2PtCl6", "film": "Sc2Te3", "fit": 1}, "method": "One abrupt interface between two stoichiometric slabs in vacuum, at 0 K, with the film strained to the substrate. Indices are on the axes of each space group's standard setting. Each crystal was relaxed beforehand in r²SCAN+rVV10 in VASP. The learned potential PET-MAD ranked its faces and endings, and with D3 chose the arrangement, and but for magnetic metals and some other magnets set the film's thinning and inner displacements and each slab's far face, which DFT holds as they are. r²SCAN+rVV10 in our DFT code (PAW, 480 eV, dipole correction) relaxed up to 6 Å on each side of the interface, and the same atoms of each slab alone, for up to three pairs of endings. The values are those of the pair with the highest work of separation less the cost of its two cuts, which is the potential's less what the bare slabs gain in DFT. Band edges are those of the unstrained bulk crystals in HSE06, plus any spin–orbit shift from r²SCAN in VASP, lined up by the atoms' potentials in each slab's middle, and followed to the interface along any field there.", "check_against_measurements": {"summary": "The valence offsets were compared with published measurements on 103 pairs, whatever face was measured, and the conduction offsets on 40, many of them derived from measured gaps. They were 0.91 and 0.93 eV off (root mean square). Half of the valence offsets were within 0.38 eV, but 19 missed by over 1 eV, and the worst by 3.9 eV. Sorted afterwards, those with a face that is said to be made neutral by a partly filled plane, or with a warning of a field, did no better than predicting no change, and those with a gap of over 6 eV were about 1.2 eV off. The work and the dipole are unchecked. About a fifth of the library was added after this comparison: most of its magnets, ordered alloys and semimetals, every crystal of over 24 atoms, and those with Pr, Nd or a noble gas.", "properties": {"valence offset": {"bar": "missed, with a mean error in a change of 0.92 eV, against a bar of 0.35 and 1.76 for predicting no change", "least_change_taken_as_resolved": "0.95 eV"}, "conduction offset": {"bar": "missed, with a mean error in a change of 0.70 eV, against a bar of 0.35 and 1.42 for predicting no change", "least_change_taken_as_resolved": "0.95 eV"}}}, "known_limit": "Our DFT code often warns that a k-mesh, which is shifted off Γ, lacks the crystal's symmetry. For 107 bulk crystals with that warning, the HSE06 gaps were within 0.1 eV of VASP's. Its effect on the slabs is untested.", "warnings": ["Nothing tests how far the two crystals would react in time, or whether this interface could be grown. Other faces, endings or oxygen contents can give very different values."], "caution": "Some of these results are doubtful; see the notes after them.", "substrate": {"formula": "Cs2PtCl6", "space_group": "Fm-3m", "lattice_lengths_A": [10.153, 10.153, 10.153], "face": "(110)", "cells_in_the_ending": 1, "outer_planes_before_relaxing": "Cl₂, Cs₂PtCl₂ at 1.7 Å (the cut goes through a plane of Cl₄, and leaves it partly filled, with Cl₂)", "on_the_relaxed_bare_face": "each element's outermost atom lies at a depth of 0.0 Å for Cl, 1.6 Å for Pt and 1.6 Å for Cs", "hse06_gap_eV": 3.15, "r2scan_rvv10_gap_without_spin_orbit_coupling_eV": 2.18, "spin_orbit_coupling_included": true, "bare_ionisation_energy_eV": 7.84, "bare_electron_affinity_eV": 4.69}, "film": {"formula": "Sc2Te3", "space_group": "Fddd", "lattice_lengths_A": [8.261, 11.688, 24.725], "face": "(001)", "cells_in_the_ending": 1, "outer_planes_before_relaxing": "ScTe₂, Sc₂Te₂ at 2.1 Å", "on_the_relaxed_bare_face": "each element's outermost atom lies at a depth of 0.0 Å for Te and 0.5 Å for Sc", "note": "The lattice lengths are the unstrained crystal's, and the bare levels the strained film's.", "hse06_gap_eV": 0.33, "r2scan_rvv10_gap_without_spin_orbit_coupling_eV": 0.25, "spin_orbit_coupling_included": true, "bare_ionisation_energy_eV": 4.74, "bare_electron_affinity_eV": 4.41}, "fit": "3 cells of Sc₂Te₃(001) on 2 of Cs₂PtCl₆(110), with [110] along [1-10], in 145.8 Å² and 228 atoms; the film is strained by +0.4% and +0.3% in the plane and +0.0% along its normal", "values": {"valence_offset_eV": 2.94, "conduction_offset_eV": 0.12, "work_of_separation_J_per_m2": 0.28, "shortest_distance_across_A": 2.64, "interface_dipole_eV": -0.17, "alignment": "between types I and II, as the two conduction edges are nearly level"}, "standard_errors": {"valence_offset_eV": 0.2, "conduction_offset_eV": 0.2, "interface_dipole_eV": 0.2}, "definitions": {"valence_offset_eV": "The film's valence edge less the substrate's.", "conduction_offset_eV": "The film's conduction edge less the substrate's.", "work_of_separation_J_per_m2": "The energy to part the interface into two relaxed slabs, with the film still strained.", "shortest_distance_across_A": "The shortest distance between an atom of the substrate and one of the film.", "interface_dipole_eV": "How far joining raises the film's levels against the substrate's, from where a common vacuum level puts them.", "standard_errors": "Rough allowances for tied endings, a field in a slab, charge in r²SCAN's bands or a semimetal's gap on the k-mesh. They aren't statistical, and leave out the method's own error."}, "search": ["the learned potential PET-MAD, with D3's dispersion, relaxed 32 placings, and has a work of separation of 0.30 J/m² for this one", "Cs₂PtCl₆ ends, before relaxing and in one cell of its face, in Cl₂, Cs₂PtCl₂ at 1.7 Å (the cut goes through a plane of Cl₄, and leaves it partly filled, with Cl₂)", "Sc₂Te₃ ends, before relaxing and in one cell of its face, in ScTe₂, Sc₂Te₂ at 2.1 Å"], "other_endings": [], "bonding": "shortest distance across 2.64 Å (Sc–Cl, the film's atom first); contacts within 1.17 times their covalent radii and 0.7 Å of both atoms' shortest: Sc–Cl 1.4 per nm² at 2.64 Å", "structure": {"cell_A": [[7.179, 0.0, 0.0], [0.0, 20.306, 0.0], [0.0, 0.0, 60.48]], "symbols": "Cl Cl Cs Cs Pt Cl Cl Cl Cl Cl Cl Cs Cs Pt Cl Cl Cl Cl Cl Cl Cs Cs Pt Cl Cl Cl Cl Cl Cl Cs Cs Pt Cl Cl Cl Cl Cl Cl Cs Cs Pt Cl Cl Cl Cl Cl Cl Cs Cs Pt Cl Cl Cl Cl Cl Cl Cs Cs Pt Cl Cl Cl Cl Cl Cl Cs Cs Pt Cl Cl Cl Cl Cl Cl Cs Cs Pt Cl Cl Cl Cl Cl Cl Cs Cs Pt Cl Cl Cl Cl Cl Cl Cs Cs Pt Cl Cl Cl Cl Cl Cl Cs Cs Pt Cl Cl Cl Cl Te Te Sc Sc Te Te Sc Sc Te Te Te Te Sc Sc Te Te Sc Sc Te Te Te Te Sc Sc Te Te Sc Sc Te Te Te Te Sc Sc Te Te Sc Sc Te Te Te Te Sc Sc Te Te Sc Sc Te Te Te Te Sc Sc Te Te Sc Sc Te Te Te Te Sc Sc Te Te Sc Sc Te Te Te Te Sc Sc Te Te Sc Sc Te Te Te Te Sc Sc Te Te Sc Sc Te Te Te Te Sc Sc Te Te Sc Sc Te Te Te Te Sc Sc Te Te Sc Sc Te Te Te Te Sc Sc Te Te Sc Sc Te Te", "substrate_atoms": 108, "positions_from_the_learned_potential_A": [[1.93, 5.07, 7.16], [5.24, 5.07, 7.15], [0.0, 7.52, 8.82], [0.0, 2.63, 8.81], [3.59, 5.08, 8.8], [3.59, 2.73, 8.8], [3.59, 7.42, 8.79], [5.25, 5.07, 10.46], [1.93, 5.07, 10.47], [5.53, 20.3, 10.71], [1.65, 20.3, 10.71], [3.59, 2.55, 12.39], [3.59, 7.6, 12.39], [0.0, 0.0, 12.38], [0.0, 7.82, 12.38], [0.0, 2.34, 12.38], [1.65, 10.15, 14.04], [5.53, 10.15, 14.04], [1.94, 5.08, 14.32], [5.24, 5.08, 14.32], [0.0, 7.61, 15.97], [0.0, 2.54, 15.97], [3.59, 5.08, 15.97], [3.59, 2.74, 15.97], [3.59, 7.42, 15.97], [5.24, 5.08, 17.63], [1.94, 5.08, 17.63], [5.53, 10.15, 17.91], [1.65, 10.15, 17.91], [3.59, 2.54, 19.56], [3.59, 7.61, 19.56], [0.0, 0.0, 19.56], [0.0, 7.81, 19.56], [0.0, 2.34, 19.56], [1.65, 0.0, 21.22], [5.53, 0.0, 21.22], [1.94, 5.08, 21.5], [5.24, 5.08, 21.5], [7.17, 7.61, 23.07], [0.01, 2.55, 23.07], [3.59, 5.08, 23.15], [3.59, 2.74, 23.15], [3.59, 7.42, 23.15], [5.25, 5.08, 24.81], [1.93, 5.08, 24.81], [5.49, 0.06, 25.0], [1.66, 0.12, 25.13], [3.59, 2.61, 26.64], [3.6, 7.56, 26.64], [7.08, 0.18, 26.71], [0.11, 7.66, 26.65], [7.08, 2.51, 26.65], [1.46, 0.32, 28.5], [5.39, 0.14, 28.31], [1.93, 15.22, 7.16], [5.24, 15.23, 7.15], [0.0, 17.67, 8.82], [0.0, 12.79, 8.81], [3.59, 15.23, 8.8], [3.59, 12.89, 8.8], [3.59, 17.57, 8.79], [5.25, 15.23, 10.46], [1.93, 15.23, 10.47], [5.53, 10.15, 10.71], [1.65, 10.15, 10.71], [3.59, 12.7, 12.39], [3.59, 17.76, 12.39], [0.0, 10.15, 12.38], [0.0, 17.97, 12.38], [0.0, 12.49, 12.38], [1.65, 20.31, 14.04], [5.53, 20.31, 14.04], [1.94, 15.23, 14.32], [5.24, 15.23, 14.32], [0.0, 17.77, 15.97], [0.0, 12.69, 15.97], [3.59, 15.23, 15.97], [3.59, 12.89, 15.97], [3.59, 17.57, 15.97], [5.24, 15.23, 17.63], [1.94, 15.23, 17.63], [5.53, 20.31, 17.91], [1.65, 20.31, 17.91], [3.59, 12.69, 19.56], [3.59, 17.77, 19.56], [0.0, 10.15, 19.56], [0.0, 17.97, 19.56], [0.0, 12.49, 19.56], [1.65, 10.15, 21.22], [5.53, 10.15, 21.22], [1.94, 15.23, 21.5], [5.24, 15.23, 21.5], [0.01, 17.79, 23.13], [7.17, 12.68, 23.12], [3.59, 15.23, 23.16], [3.59, 12.89, 23.17], [3.59, 17.57, 23.16], [5.23, 15.24, 24.85], [1.95, 15.23, 24.85], [5.52, 10.04, 25.13], [1.69, 10.1, 24.99], [3.65, 12.57, 26.67], [3.53, 17.92, 26.67], [0.11, 9.99, 26.71], [7.14, 18.14, 26.81], [0.04, 12.34, 26.8], [1.8, 10.03, 28.31], [5.73, 9.86, 28.5], [7.04, 10.26, 53.33], [2.54, 13.45, 53.33], [4.79, 11.86, 52.78], [3.59, 15.24, 51.29], [6.05, 13.65, 51.08], [3.54, 10.06, 51.08], [1.2, 11.86, 51.29], [4.79, 11.85, 49.1], [2.41, 13.52, 49.17], [7.18, 10.19, 49.17], [3.6, 10.17, 47.09], [5.99, 13.54, 47.09], [1.2, 11.86, 47.07], [4.8, 11.86, 45.04], [7.17, 10.16, 45.04], [2.42, 13.56, 45.04], [2.4, 8.47, 45.03], [1.2, 11.86, 43.0], [5.99, 13.56, 42.98], [3.59, 10.16, 42.98], [2.39, 13.54, 40.91], [0.01, 10.17, 40.91], [0.01, 15.24, 40.89], [1.2, 11.85, 38.86], [3.61, 10.18, 38.85], [5.98, 13.54, 38.85], [5.99, 8.47, 38.85], [2.4, 8.47, 36.82], [0.01, 10.15, 36.8], [2.4, 13.56, 36.8], [6.0, 13.58, 34.76], [3.62, 10.13, 34.79], [5.99, 8.45, 34.7], [0.01, 15.24, 32.59], [2.33, 13.45, 32.85], [0.07, 10.28, 32.77], [4.82, 11.88, 32.7], [3.59, 15.24, 31.17], [3.6, 10.16, 30.86], [5.82, 13.65, 30.57], [2.25, 3.49, 53.33], [4.94, 6.69, 53.33], [0.0, 5.09, 52.78], [5.99, 8.47, 51.29], [1.26, 6.89, 51.08], [5.93, 3.3, 51.08], [3.59, 5.09, 51.29], [0.01, 5.09, 49.1], [4.8, 6.75, 49.17], [2.39, 3.42, 49.17], [5.99, 3.4, 47.09], [1.2, 6.77, 47.09], [3.6, 5.09, 47.07], [0.01, 5.09, 45.04], [2.39, 3.39, 45.04], [4.81, 6.79, 45.04], [4.79, 1.7, 45.03], [3.6, 5.09, 43.0], [1.21, 6.79, 42.98], [5.98, 3.39, 42.98], [4.79, 6.77, 40.91], [2.41, 3.4, 40.91], [2.4, 8.47, 40.89], [3.6, 5.09, 38.86], [6.01, 3.41, 38.85], [1.19, 6.77, 38.85], [1.2, 1.7, 38.85], [4.79, 1.7, 36.82], [2.4, 3.39, 36.8], [4.79, 6.79, 36.8], [1.17, 6.76, 34.77], [6.02, 3.42, 34.77], [1.2, 1.72, 34.7], [2.39, 8.39, 32.7], [4.82, 6.79, 32.59], [2.37, 3.39, 32.59], [0.0, 5.09, 32.56], [6.09, 8.69, 30.77], [6.08, 3.3, 30.58], [1.11, 6.87, 30.58], [4.65, 17.03, 53.33], [0.15, 20.22, 53.33], [2.4, 18.63, 52.78], [1.2, 1.7, 51.29], [3.65, 0.12, 51.08], [1.14, 16.83, 51.08], [5.99, 18.62, 51.29], [2.4, 18.62, 49.1], [0.02, 20.29, 49.17], [4.78, 16.96, 49.17], [1.2, 16.94, 47.09], [3.6, 0.0, 47.09], [5.99, 18.62, 47.07], [2.4, 18.63, 45.04], [4.78, 16.92, 45.04], [0.02, 0.02, 45.04], [0.01, 15.24, 45.03], [5.99, 18.62, 43.0], [3.6, 0.02, 42.98], [1.2, 16.93, 42.98], [0.0, 0.0, 40.91], [4.8, 16.94, 40.91], [4.79, 1.7, 40.89], [5.99, 18.62, 38.86], [1.22, 16.95, 38.85], [3.58, 0.0, 38.85], [3.6, 15.24, 38.85], [0.01, 15.24, 36.82], [4.79, 16.92, 36.8], [0.01, 0.02, 36.8], [3.57, 0.04, 34.78], [1.2, 16.9, 34.76], [3.6, 15.24, 34.81], [4.81, 1.79, 32.7], [7.12, 20.21, 32.76], [4.87, 17.03, 32.86], [2.37, 18.6, 32.7], [1.1, 1.5, 30.78], [1.37, 16.84, 30.57], [3.59, 0.01, 30.86]], "relaxed_positions_A": [[1.93, 5.07, 7.16], [5.24, 5.07, 7.15], [0.0, 7.52, 8.82], [0.0, 2.63, 8.81], [3.59, 5.08, 8.8], [3.59, 2.73, 8.8], [3.59, 7.42, 8.79], [5.25, 5.07, 10.46], [1.93, 5.07, 10.47], [5.53, 20.3, 10.71], [1.65, 20.3, 10.71], [3.59, 2.55, 12.39], [3.59, 7.6, 12.39], [0.0, 0.0, 12.38], [0.0, 7.82, 12.38], [0.0, 2.34, 12.38], [1.65, 10.15, 14.04], [5.53, 10.15, 14.04], [1.94, 5.08, 14.32], [5.24, 5.08, 14.32], [0.0, 7.61, 15.97], [0.0, 2.54, 15.97], [3.59, 5.08, 15.97], [3.59, 2.74, 15.97], [3.59, 7.42, 15.97], [5.24, 5.08, 17.63], [1.94, 5.08, 17.63], [5.53, 10.15, 17.91], [1.65, 10.15, 17.91], [3.59, 2.54, 19.56], [3.59, 7.61, 19.56], [0.0, 0.0, 19.56], [0.0, 7.81, 19.56], [0.0, 2.34, 19.56], [1.65, 0.0, 21.22], [5.53, 0.0, 21.22], [1.94, 5.08, 21.5], [5.24, 5.08, 21.5], [7.17, 7.61, 23.12], [0.01, 2.54, 23.12], [3.59, 5.08, 23.14], [3.59, 2.74, 23.15], [3.59, 7.41, 23.14], [5.25, 5.08, 24.8], [1.93, 5.08, 24.8], [5.48, 0.06, 24.98], [1.69, 0.12, 25.09], [3.59, 2.58, 26.69], [3.59, 7.59, 26.69], [7.1, 0.16, 26.69], [0.1, 7.66, 26.65], [7.09, 2.5, 26.64], [1.48, 0.28, 28.47], [5.43, 0.12, 28.31], [1.93, 15.22, 7.16], [5.24, 15.23, 7.15], [0.0, 17.67, 8.82], [0.0, 12.79, 8.81], [3.59, 15.23, 8.8], [3.59, 12.89, 8.8], [3.59, 17.57, 8.79], [5.25, 15.23, 10.46], [1.93, 15.23, 10.47], [5.53, 10.15, 10.71], [1.65, 10.15, 10.71], [3.59, 12.7, 12.39], [3.59, 17.76, 12.39], [0.0, 10.15, 12.38], [0.0, 17.97, 12.38], [0.0, 12.49, 12.38], [1.65, 20.31, 14.04], [5.53, 20.31, 14.04], [1.94, 15.23, 14.32], [5.24, 15.23, 14.32], [0.0, 17.77, 15.97], [0.0, 12.69, 15.97], [3.59, 15.23, 15.97], [3.59, 12.89, 15.97], [3.59, 17.57, 15.97], [5.24, 15.23, 17.63], [1.94, 15.23, 17.63], [5.53, 20.31, 17.91], [1.65, 20.31, 17.91], [3.59, 12.69, 19.56], [3.59, 17.77, 19.56], [0.0, 10.15, 19.56], [0.0, 17.97, 19.56], [0.0, 12.49, 19.56], [1.65, 10.15, 21.22], [5.53, 10.15, 21.22], [1.94, 15.23, 21.5], [5.24, 15.23, 21.5], [0.01, 17.8, 23.18], [7.17, 12.66, 23.18], [3.59, 15.23, 23.16], [3.59, 12.89, 23.17], [3.59, 17.57, 23.16], [5.23, 15.24, 24.83], [1.95, 15.23, 24.83], [5.5, 10.04, 25.09], [1.7, 10.1, 24.97], [3.65, 12.53, 26.72], [3.54, 17.94, 26.72], [0.09, 10.0, 26.69], [7.15, 18.12, 26.77], [0.03, 12.34, 26.76], [1.76, 10.04, 28.31], [5.71, 9.88, 28.47], [7.04, 10.26, 53.31], [2.54, 13.46, 53.31], [4.79, 11.86, 52.77], [3.59, 15.24, 51.27], [6.05, 13.66, 51.06], [3.53, 10.07, 51.07], [1.2, 11.86, 51.27], [4.79, 11.86, 49.08], [2.41, 13.52, 49.15], [7.17, 10.19, 49.15], [3.6, 10.17, 47.07], [5.99, 13.54, 47.08], [1.2, 11.86, 47.05], [4.79, 11.86, 45.02], [7.17, 10.16, 45.02], [2.42, 13.56, 45.02], [2.4, 8.47, 45.02], [1.2, 11.86, 42.99], [5.99, 13.56, 42.97], [3.59, 10.16, 42.97], [2.39, 13.54, 40.89], [0.01, 10.17, 40.89], [0.01, 15.24, 40.87], [1.2, 11.86, 38.84], [3.61, 10.18, 38.84], [5.98, 13.54, 38.84], [5.99, 8.47, 38.83], [2.4, 8.47, 36.81], [0.01, 10.16, 36.78], [2.4, 13.56, 36.79], [6.0, 13.58, 34.72], [3.62, 10.13, 34.73], [5.99, 8.45, 34.71], [0.01, 15.24, 32.59], [2.33, 13.45, 32.82], [0.07, 10.27, 32.74], [4.83, 11.9, 32.68], [3.6, 15.24, 31.13], [3.62, 10.16, 30.8], [5.81, 13.65, 30.53], [2.25, 3.49, 53.31], [4.94, 6.69, 53.31], [0.0, 5.09, 52.77], [5.99, 8.47, 51.27], [1.26, 6.89, 51.06], [5.93, 3.3, 51.07], [3.59, 5.09, 51.27], [0.01, 5.09, 49.08], [4.8, 6.76, 49.15], [2.39, 3.42, 49.15], [5.99, 3.41, 47.07], [1.2, 6.77, 47.08], [3.6, 5.09, 47.05], [0.01, 5.09, 45.02], [2.39, 3.39, 45.02], [4.81, 6.79, 45.02], [4.79, 1.7, 45.02], [3.6, 5.09, 42.99], [1.21, 6.79, 42.97], [5.98, 3.39, 42.97], [4.79, 6.78, 40.89], [2.41, 3.4, 40.89], [2.4, 8.47, 40.87], [3.6, 5.09, 38.84], [6.01, 3.41, 38.84], [1.19, 6.77, 38.84], [1.2, 1.7, 38.83], [4.79, 1.7, 36.81], [2.4, 3.39, 36.78], [4.79, 6.79, 36.79], [1.17, 6.75, 34.73], [6.02, 3.42, 34.73], [1.2, 1.72, 34.71], [2.39, 8.4, 32.68], [4.82, 6.79, 32.57], [2.37, 3.38, 32.57], [0.01, 5.09, 32.52], [6.09, 8.66, 30.77], [6.08, 3.3, 30.54], [1.11, 6.88, 30.54], [4.64, 17.03, 53.31], [0.15, 20.22, 53.31], [2.39, 18.63, 52.77], [1.2, 1.7, 51.27], [3.65, 0.12, 51.06], [1.14, 16.83, 51.07], [5.99, 18.63, 51.27], [2.4, 18.63, 49.08], [0.02, 20.29, 49.15], [4.78, 16.96, 49.15], [1.2, 16.94, 47.07], [3.59, 0.0, 47.08], [5.99, 18.63, 47.05], [2.4, 18.63, 45.02], [4.78, 16.93, 45.02], [0.02, 0.03, 45.02], [0.01, 15.24, 45.02], [5.99, 18.63, 42.99], [3.6, 0.02, 42.97], [1.2, 16.93, 42.97], [0.0, 0.01, 40.89], [4.8, 16.94, 40.89], [4.79, 1.71, 40.87], [5.99, 18.62, 38.84], [1.22, 16.95, 38.84], [3.58, 0.0, 38.84], [3.6, 15.24, 38.83], [0.01, 15.24, 36.81], [4.79, 16.92, 36.78], [0.0, 0.02, 36.79], [3.57, 0.04, 34.73], [1.19, 16.9, 34.72], [3.59, 15.24, 34.8], [4.8, 1.78, 32.68], [7.12, 20.21, 32.74], [4.86, 17.03, 32.82], [2.37, 18.58, 32.68], [1.1, 1.52, 30.77], [1.38, 16.83, 30.53], [3.57, 0.01, 30.8]], "largest_force_eV_per_A": 0.014}, "notes_on_the_results": {"warnings": ["Cs₂PtCl₆'s bare levels, and so the dipole, are those of its partly filled plane, and may be far from a real surface's. So may the line-up, where the crystals hardly bond.", "r²SCAN all but closes Sc₂Te₃'s gap, so its edges are less sure.", "In r²SCAN's narrower gaps the two crystals' bands overlap, so charge that passes between them may make the offsets too small."]}, "run_times": ["structure search with the learned potential PET-MAD and D3 (228 atoms): 389 s on 16 vCPUs (AMD EPYC).", "r²SCAN+rVV10 potentials and edges of a bulk crystal in our DFT code, 2 runs (9 to 20 atoms): 8 to 26 s each on 16 vCPUs (AMD EPYC, Intel Xeon).", "HSE06 band edges of a bulk crystal in our DFT code (9 atoms): 10 s on 16 vCPUs (AMD EPYC).", "HSE06 band edges of a bulk crystal in our DFT code (20 atoms): 36 s on 60 vCPUs (AMD EPYC).", "r²SCAN+rVV10 relaxation of a slab in our DFT code, 3 runs (108 to 228 atoms): 222 to 1,687 s each on 16 vCPUs (Intel Xeon).", "r²SCAN+rVV10 single point of a slab in our DFT code (228 atoms): 556 s on 60 vCPUs (Intel Xeon).", "r²SCAN+rVV10 single point of a slab in our DFT code, 2 runs (108 to 120 atoms): 183 to 277 s each on 16 vCPUs (Intel Xeon)."]}